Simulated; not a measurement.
{"material": "Pnnm NiSb₂(101) on Fm-3m NaF(100)", "family": "metals on semiconductors and insulators", "design": {"substrate": "NaF", "film": "NiSb2", "fit": 1}, "method": "One abrupt interface between two stoichiometric slabs in vacuum, at 0 K, with the film strained to the substrate. Indices are on the axes of each space group's standard setting. Each crystal was relaxed beforehand in r²SCAN+rVV10 in VASP. The learned potential PET-MAD ranked its faces and endings, and with D3 chose the arrangement, and but for magnetic metals and some other magnets set the film's thinning and inner displacements and each slab's far face, which DFT holds as they are. r²SCAN+rVV10 in our DFT code (PAW, 480 eV, dipole correction) relaxed up to 6 Å on each side of the interface, and the same atoms of each slab alone, for up to three pairs of endings. The values are those of the pair with the highest work of separation less the cost of its two cuts, which is the potential's less what the bare slabs gain in DFT. Band edges are those of the unstrained bulk crystals in HSE06, plus any spin–orbit shift from r²SCAN in VASP, lined up by the atoms' potentials in each slab's middle, and followed to the interface along any field there.", "check_against_measurements": {"summary": "The barriers were compared with published measurements on 249 pairs, whatever face was measured and with a pair's two barriers related by its measured gap, and were 0.45 eV off for electrons and 0.53 for holes (root mean square), with the largest misses on wide gaps. Their differences between two substrates under one metal beat predicting none, though for electrons only narrowly without the gaps of over 5 eV, but those between two metals on one substrate didn't: they were 0.44 eV off against 0.38, though 70% of those measured at 0.2 eV or more had the right sign. The works were compared with those of 62 pairs, mostly from liquid drops on ceramics or glass and then raised by 28% (the median by which the solid metals' calculated surface energies exceed their liquids' measured surface tensions), and were 0.76 J/m² too high on average, most of all on nitrides, SiC and diamond, and their differences were worse than predicting none (1.04 against 0.54 J/m²). The dipole is unchecked. Where two metals' barriers were calculated to differ by 0.65 eV or more, the measured difference was typically a third of that, so a ranking of metals is the calculation's, and may not hold in real contacts. The 25 electron barriers that were calculated at 0.6 eV or less, with 1.5 eV or more for holes, were 0.5 eV too low on average. About a fifth of the library was added after this comparison: most of its magnets, ordered alloys and semimetals, every crystal of over 24 atoms, and those with Pr, Nd or a noble gas. Eleven electron barriers with those metals, seven of them Cr's, were then 0.77 eV off, or 0.43 without Cr on BN, which was 2.2 eV too low. Three more were stopped unfinished.", "properties": {"electron barrier": {"bar": "missed, with an error in a change of substrate of 0.63 eV, against a bar of 0.40 and 1.31 for predicting no change", "least_change_taken_as_resolved": "0.65 eV"}, "hole barrier": {"bar": "missed, with an error in a change of substrate of 0.80 eV, against a bar of 0.40 and 1.71 for predicting no change", "least_change_taken_as_resolved": "0.8 eV"}}, "failed": {"a barrier's change between two metals on one substrate": "an error of 0.44 eV, against a bar of 0.40 and 0.38 for predicting no change", "work of separation": "an error in a change of 1.04 J/m², against a bar of 0.45 and 0.54 for predicting no change"}}, "known_limit": "Against measurements of liquid metals on crystals with a gap, this method's works of separation did worse than predicting no change. They are those of ideal, clean faces, and can be many times the measured ones, above all on diamond, SiC and nitrides. Our DFT code often warns that a k-mesh, which is shifted off Γ, lacks the crystal's symmetry. For 107 bulk crystals with that warning, the HSE06 gaps were within 0.1 eV of VASP's. Its effect on the slabs is untested.", "warnings": ["Nothing tests how far the two crystals would react in time, or whether this interface could be grown. Other faces, endings or oxygen contents can give very different values."], "substrate": {"formula": "NaF", "space_group": "Fm-3m", "lattice_lengths_A": [4.546, 4.546, 4.546], "face": "(100)", "cells_in_the_ending": 1, "outer_planes_before_relaxing": "NaF, NaF at 2.3 Å", "on_the_relaxed_bare_face": "each element's outermost atom lies at a depth of 0.0 Å for F and 0.0 Å for Na", "hse06_gap_eV": 8.84, "r2scan_rvv10_gap_without_spin_orbit_coupling_eV": 7.39, "spin_orbit_coupling_included": false, "bare_ionisation_energy_eV": 8.34, "bare_electron_affinity_eV": -0.49}, "film": {"formula": "NiSb2", "space_group": "Pnnm", "lattice_lengths_A": [5.172, 6.294, 3.848], "face": "(101)", "cells_in_the_ending": 1, "outer_planes_before_relaxing": "Sb₂, Ni₂ at 0.7 Å, Sb₂ at 1.4 Å", "on_the_relaxed_bare_face": "each element's outermost atom lies at a depth of 0.0 Å for Sb and 0.8 Å for Ni", "note": "The lattice lengths are the unstrained crystal's, and the bare levels the strained film's.", "bare_work_function_eV": 4.67}, "fit": "1 cell of NiSb₂(101) on 4 of NaF(100), with [10-1] along [011], in 41.3 Å² and 88 atoms; the film is strained by +2.1% and −0.3% in the plane and −0.5% along its normal", "values": {"electron_barrier_eV": 4.67, "hole_barrier_eV": 4.17, "work_of_separation_J_per_m2": 0.26, "shortest_distance_across_A": 3.1, "interface_dipole_eV": 0.49}, "standard_errors": {}, "definitions": {"electron_barrier_eV": "The substrate's conduction edge less the Fermi level.", "hole_barrier_eV": "The Fermi level less the substrate's valence edge.", "work_of_separation_J_per_m2": "The energy to part the interface into two relaxed slabs, with the film still strained.", "shortest_distance_across_A": "The shortest distance between an atom of the substrate and one of the film.", "interface_dipole_eV": "How far joining raises the film's levels against the substrate's, from where a common vacuum level puts them."}, "search": ["the learned potential PET-MAD, with D3's dispersion, relaxed 32 placings, and has a work of separation of 0.36 J/m² for this one", "NaF ends, before relaxing and in one cell of its face, in NaF, NaF at 2.3 Å", "NiSb₂ ends, before relaxing and in one cell of its face, in Sb₂, Ni₂ at 0.7 Å, Sb₂ at 1.4 Å"], "other_endings": [], "bonding": "shortest distance across 3.10 Å (Sb–F, the film's atom first); contacts within 1.17 times their covalent radii and 0.7 Å of both atoms' shortest: Sb–Na 4.8 per nm² at 3.39–3.41 Å", "structure": {"cell_A": [[6.429, 0.0, 0.0], [0.0, 6.429, 0.0], [0.0, 0.0, 43.2]], "symbols": "Na F Na F Na F Na F Na F Na F Na F Na F Na F Na F Na F Na F Na F Na F Na F Na F Na F Na F Na F Na F Na F Na F Na F Na F Na F Na F Na F Na F Na F Na F Na F Na F Sb Sb Ni Ni Sb Sb Sb Sb Ni Ni Sb Sb Sb Sb Ni Ni Sb Sb Sb Sb Ni Ni Sb Sb", "substrate_atoms": 64, "positions_from_the_learned_potential_A": [[1.61, 1.6, 7.23], [0.0, 6.43, 7.2], [3.22, 3.22, 9.51], [1.61, 1.61, 9.51], [1.61, 1.61, 11.8], [0.0, 3.21, 11.8], [0.0, 0.0, 14.08], [1.61, 1.61, 14.08], [1.61, 1.61, 16.35], [3.21, 0.0, 16.35], [6.43, 0.01, 18.63], [1.61, 1.61, 18.64], [1.61, 1.62, 20.92], [6.43, 0.01, 20.94], [6.42, 0.0, 23.22], [1.6, 1.62, 23.23], [1.61, 4.82, 7.23], [0.0, 3.21, 7.2], [3.22, 0.0, 9.51], [1.61, 4.83, 9.51], [1.61, 4.82, 11.8], [0.0, 6.43, 11.8], [0.0, 3.21, 14.08], [1.61, 4.82, 14.08], [1.61, 4.82, 16.35], [3.21, 3.21, 16.35], [0.0, 3.22, 18.63], [1.61, 4.83, 18.64], [1.61, 4.84, 20.92], [0.0, 3.23, 20.92], [0.01, 3.26, 23.18], [1.61, 4.85, 23.23], [4.82, 1.6, 7.23], [3.22, 6.43, 7.2], [0.01, 3.22, 9.51], [4.83, 1.61, 9.51], [4.82, 1.61, 11.8], [3.21, 3.21, 11.8], [3.21, 0.0, 14.08], [4.82, 1.61, 14.08], [4.82, 1.61, 16.35], [6.43, 0.0, 16.35], [3.21, 0.01, 18.63], [4.82, 1.61, 18.64], [4.82, 1.62, 20.92], [3.22, 0.01, 20.92], [3.23, 6.42, 23.19], [4.82, 1.63, 23.22], [4.82, 4.82, 7.23], [3.22, 3.21, 7.2], [0.01, 0.0, 9.51], [4.83, 4.83, 9.51], [4.82, 4.82, 11.8], [3.21, 6.43, 11.8], [3.21, 3.21, 14.08], [4.82, 4.82, 14.08], [4.82, 4.82, 16.35], [6.43, 3.21, 16.35], [3.21, 3.22, 18.63], [4.82, 4.83, 18.64], [4.82, 4.83, 20.92], [3.21, 3.23, 20.94], [3.21, 3.25, 23.21], [4.82, 4.83, 23.23], [1.69, 4.23, 36.0], [4.91, 5.53, 36.0], [2.7, 0.01, 35.13], [5.92, 3.33, 35.13], [3.65, 2.37, 34.98], [0.43, 0.97, 34.98], [0.5, 4.2, 33.09], [3.72, 5.56, 33.09], [1.39, 0.09, 32.67], [4.6, 3.25, 32.66], [2.34, 2.34, 31.92], [5.55, 1.0, 31.92], [4.86, 4.19, 30.21], [1.65, 5.57, 30.22], [5.81, 0.03, 29.48], [2.6, 3.31, 29.48], [0.27, 2.35, 29.04], [3.48, 0.98, 29.04], [3.55, 4.19, 27.14], [0.33, 5.57, 27.15], [4.5, 0.1, 26.99], [1.28, 3.24, 26.99], [5.5, 2.3, 26.17], [2.28, 1.03, 26.17]], "relaxed_positions_A": [[1.61, 1.6, 7.23], [0.0, 6.43, 7.2], [3.22, 3.22, 9.51], [1.61, 1.61, 9.51], [1.61, 1.61, 11.8], [0.0, 3.21, 11.8], [0.0, 0.0, 14.08], [1.61, 1.61, 14.08], [1.61, 1.61, 16.35], [3.21, 0.0, 16.35], [6.43, 0.0, 18.63], [1.61, 1.61, 18.63], [1.61, 1.61, 20.91], [6.43, 0.01, 20.92], [6.42, -0.0, 23.21], [1.6, 1.62, 23.19], [1.61, 4.82, 7.23], [0.0, 3.21, 7.2], [3.22, 0.0, 9.51], [1.61, 4.83, 9.51], [1.61, 4.82, 11.8], [0.0, 6.43, 11.8], [0.0, 3.21, 14.08], [1.61, 4.82, 14.08], [1.61, 4.82, 16.35], [3.21, 3.21, 16.35], [0.0, 3.22, 18.63], [1.61, 4.83, 18.63], [1.61, 4.83, 20.92], [0.0, 3.22, 20.91], [0.01, 3.25, 23.19], [1.61, 4.84, 23.2], [4.82, 1.6, 7.23], [3.22, 6.43, 7.2], [0.01, 3.22, 9.51], [4.83, 1.61, 9.51], [4.82, 1.61, 11.8], [3.21, 3.21, 11.8], [3.21, 0.0, 14.08], [4.82, 1.61, 14.08], [4.82, 1.61, 16.35], [6.43, 0.0, 16.35], [3.22, 0.0, 18.63], [4.82, 1.61, 18.63], [4.82, 1.62, 20.91], [3.22, 0.01, 20.91], [3.23, 6.42, 23.19], [4.82, 1.62, 23.19], [4.82, 4.82, 7.23], [3.22, 3.21, 7.2], [0.01, 0.0, 9.51], [4.83, 4.83, 9.51], [4.82, 4.82, 11.8], [3.21, 6.43, 11.8], [3.21, 3.21, 14.08], [4.82, 4.82, 14.08], [4.82, 4.82, 16.35], [6.43, 3.21, 16.35], [3.21, 3.22, 18.63], [4.82, 4.83, 18.63], [4.82, 4.83, 20.92], [3.21, 3.22, 20.92], [3.21, 3.24, 23.2], [4.82, 4.83, 23.2], [2.12, 4.23, 36.19], [5.33, 5.53, 36.19], [3.13, 0.01, 35.32], [6.34, 3.33, 35.31], [4.07, 2.36, 35.17], [0.86, 0.97, 35.17], [0.93, 4.2, 33.27], [4.14, 5.56, 33.27], [1.81, 0.09, 32.85], [5.03, 3.25, 32.85], [2.76, 2.33, 32.1], [5.98, 1.0, 32.1], [5.09, 4.17, 30.37], [1.88, 5.59, 30.37], [6.01, 0.03, 29.7], [2.79, 3.3, 29.71], [0.5, 2.33, 29.11], [3.71, 1.0, 29.11], [3.27, 4.18, 27.23], [0.05, 5.58, 27.23], [4.19, 0.1, 26.89], [0.97, 3.23, 26.89], [5.19, 2.33, 26.2], [1.98, 1.0, 26.2]], "largest_force_eV_per_A": 0.025}, "run_times": ["structure search with the learned potential PET-MAD and D3 (88 atoms): 134 s on 16 vCPUs (AMD EPYC).", "r²SCAN+rVV10 potentials and edges of a bulk crystal in our DFT code (2 atoms): 4 s on 16 vCPUs (AMD EPYC).", "HSE06 band edges of a bulk crystal in our DFT code (2 atoms): 6 s on 16 vCPUs (AMD EPYC).", "r²SCAN+rVV10 relaxation of a slab in our DFT code, 3 runs (24 to 88 atoms): 71 to 348 s each on 16 vCPUs (AMD EPYC).", "r²SCAN+rVV10 single point of a slab in our DFT code, 3 runs (24 to 88 atoms): 23 to 160 s each on 16 vCPUs (AMD EPYC, Intel Xeon)."]}